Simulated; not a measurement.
{"formula": "Mg3PdIn3Ge2", "space_group": "P-62m", "property": "plasma frequency and Fermi velocity", "method": {"name": "r²SCAN", "program": "The DFT code and BoltzTraP2 26.3.1", "known_error": "In our tests on 28 metals, its plasma frequencies missed the measured ones by 13% in the median and were mostly too high, most of all in the magnets Fe and FeSn, at 1.7 and 2.6 times the measured."}, "notes": ["BoltzTraP2 interpolated the bands from 108 irreducible k-points. The sums over the Fermi surface are at 300 K, without spin–orbit coupling. The plasma frequency is Drude's, unscreened. All electrons are taken to have one mean free path λ, which isn't calculated. Correlations that make electrons heavier are left out."], "structure": {"cell": {"a": 7.21, "c": 4.101}, "sites": [["Mg", "3f", 0.3927, 0, 0], ["Pd", "1a", 0, 0, 0], ["In", "3g", 0.7441, 0, 0.5], ["Ge", "2d", "1/3", "2/3", 0.5]], "relaxed_in": "r²SCAN", "starting_structure": "a guess, made by putting other elements into a known structure and scaling its cell"}, "values": {"plasma_frequency_eV": 4.11, "rms_fermi_velocity_1e5_m_per_s": 8.52, "resistivity_times_mean_free_path_1e-16_ohm_m2": 27.4, "lowest_plasma_frequency_eV": 3.39, "highest_plasma_frequency_eV": 5.25, "resistivity_times_mean_free_path_along_best_axis_1e-16_ohm_m2": 18.6, "resistivity_times_mean_free_path_along_worst_axis_1e-16_ohm_m2": 35.9}, "ground_state": {"method": "r²SCAN", "program": "dft", "energy_above_hull_meV_per_atom": 101, "magnetic_order": "none"}, "notes_on_the_results": {"notes": ["The plasma frequency is 3.39 eV in the ab plane and 5.25 along c, with a root mean square of 4.11. On their own k-mesh, these sums have 0.18 states per eV and atom at the Fermi level.", "The resistivity times λ is 35.9 × 10⁻¹⁶ Ω m² in the ab plane and 18.6 along c, with a harmonic mean of 27.4."]}, "run_times": {"this_property": ["r²SCAN single point with band energies, 2 runs (9 atoms, 360 k-points): 24 s (bands at 48 k-points) and 34 s (bands at 108 k-points) on 4 vCPUs (AMD EPYC).", "r²SCAN single point with band energies (9 atoms, 360 k-points, bands at 320 k-points): 18 s on 16 vCPUs (AMD EPYC).", "BoltzTraP2, band interpolation and Boltzmann transport, 2 runs (9 atoms, 6 bands): 14 s (108 irreducible k-points) and 15 s (48 irreducible k-points) on 4 vCPUs (Intel Xeon).", "Together these used 11 vCPU-minutes."]}}